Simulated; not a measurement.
{"reaction": "AlH(CH3)2 + SiHCl3 → Al(SiCl3)(CH3)2 + H2", "what": "Silylation in the gas: the SiCl3 of SiHCl3 takes the place of H on Al, and that leaves with its H.", "about": "One reaction of two uncharged molecules in the gas. The first is a precursor for atomic layer or chemical vapour deposition, a fragment of one or the product of its earlier exchanges, and the other a co-reactant, etchant, by-product or radical that it may meet. Such reactions run where doses overlap, and are only analogues of those on a surface. The reaction was listed by rule, so the same pair may react faster in another way, and its molecules may never have been made. Each is taken as a monomer, though some, such as BH3 and many of Al's, dimerise. Formulas show which atoms are joined, and no multiple bonds.", "method": {"program": "PySCF 2.15.1, in Gaussian basis sets with density fitting. Elements beyond Kr have scalar-relativistic core potentials, and lighter ones no relativity.", "search": "The learned potential OrbMol-v2 searched each molecule's shapes, conformers and spins. It sought the path from random guesses with the bonds half made, and by drawing the free molecules together, and followed each saddle down on both sides. Isomers of one complex are taken to interconvert freely.", "structures": "The lowest few forms of each molecule and the lowest path's saddles were relaxed in ωB97X-D3(BJ), in def2-TZVP with def2-SVP on C and H. So were that path's intermediates, and the reactants' complex and the deepest one where the potential binds them by over 34 kJ/mol, in one whole spin. That functional also gave the harmonic vibrations (by finite differences), the dipoles, the Mayer bond orders and the Hirshfeld charges, whose free atoms are spherical, spin-restricted Hartree–Fock ones.", "energies": "Single points on those structures in def2-TZVPD, with no counterpoise correction. ωB97M-V is the main method, and each molecule has the spin that is lowest in it. Open shells are unrestricted, and so is a singlet saddle, pair's complex or molecule with a partly filled d shell, where ωB97X-D3(BJ) finds that lower. Those states were tested for stability only in that functional, from which the others start. The d⁰ molecules of Cr, Ru and Os were tested too, unless a doubt says otherwise, but are taken as open shells only where all four functionals prefer that by 8 kJ/mol or more, since exact exchange favours it. Other singlet molecules are restricted and untested. r²SCAN has no exact exchange, and usually puts barriers too low. Spin–orbit coupling is left out, but for the levels of free O, OH and halogen atoms, which are from separate first-order PBE0 runs in our DFT code.", "CCSD(T)": "On restricted Hartree–Fock orbitals with a frozen core, in def2-TZVPP, plus MP2's change on going to def2-QZVPP. It isn't extrapolated to a complete basis. Transition metals' outer s and p shells, and the d shells of Ga to Br and In to I, are correlated in these valence bases with no counterpoise correction, which overbinds their saddles and complexes (by up to 26 kJ/mol, or 39%, in a few tests in MP2).", "thermal_terms": "Ideal gases at 1 bar, of rigid rotors with unscaled harmonic vibrations, each in one conformer. The entropy of modes under about 100 cm⁻¹ is damped by Grimme's formula. All the methods share these terms.", "rates": "Transition-state theory from the free reactants over each saddle, with Eckart's tunnelling. That is in series with their meeting, as hard spheres 5 Å across, and with the products' parting, by detailed balance with such a meeting (or for a single product, with its falling apart at kT/h). They're forward rates, in the limit of high pressure, with any complex in a steady state. An error of 10 kJ/mol changes one eightfold at 300 °C. The shared entropies' error can be tenfold too, and isn't in the spread."}, "known_errors": ["Against measurements on small molecules, ωB97M-V missed three of our five marks. Its reaction enthalpies are off by 7 kJ/mol on average (8%) in 27 cases with no transition metal, which passed, and by 20 (24%) in 14 with one, which missed. Its 16 rates of abstraction are off threefold on average, which passed. Its 12 other rates are off twentyfold, and their changes between like cases by 106%, which missed. The worst are its only two of transition metals: Ti(NMe2)4 with NH3 is ten million times too slow, for no known reason, and Fe(CO)4 with H2, which changes spin, 20,000 times too fast. Its 20 activation energies are off by 7 kJ/mol (42%), which missed. In that order CCSD(T), which lacks that Ti case, is off by 6%, 16%, elevenfold, eightfold and 21%. Four more cases have no calculated rate. Nearly all the rates are of silanes and germanes, and none is of Mo, W, Ru, Rh or Ir, nor of an exchange between centres, a silylation, an addition to an oxo or a transfer of O.", "In 47 random cases with a rate, most of them small, a separate search from other random starts gave one over ten times higher in 1 (2%), by 300,000 times, and over ten times lower in 2.", "DFT refines only the potential's lowest saddle for a stage, unless that fails. "], "molecules": {"AlH(CH3)2": {"spin": "singlet", "reacting_bonds": ["Al–H 1.59 Å, order 0.94"], "charges_e": ["Al +0.55"], "dipole_D": 0.75, "symmetry_number": 2}, "SiHCl3": {"spin": "singlet", "reacting_bonds": ["H–Si 1.47 Å, order 0.94"], "dipole_D": 0.83, "symmetry_number": 3}, "Al(SiCl3)(CH3)2": {"spin": "singlet", "reacting_bonds": ["Al–Si 2.44 Å, order 0.79"], "charges_e": ["Al +0.52"], "dipole_D": 3.38, "symmetry_number": 2}, "H2": {"spin": "singlet", "reacting_bonds": ["H–H 0.76 Å, order 1.00"], "dipole_D": 0.0, "symmetry_number": 2}}, "reaction_enthalpy_at_298_K_kJ_mol": {"ωB97M-V": 2.5, "PW6B95-D3(BJ)": -7.8, "PBE0-D3(BJ)": -12.5, "r²SCAN-D4": -7.9, "CCSD(T)": -0.4, "range": "15.0 kJ/mol, of values near zero", "signs": "differ"}, "of_which_zero_point_kJ_mol": -10.8, "reaction_entropy_at_298_K_J_mol_K": -35.4, "ωB97M-V_reaction_free_energy_at_1_bar_kJ_mol": {"100 °C": 16.6, "200 °C": 21.1, "300 °C": 25.5, "400 °C": 29.8}, "paths": [{"whole_spin": "singlet", "tries": 128, "path": "The lowest found. A lower one may exist.", "stages": [{"imaginary_mode_cm-1": "1157i", "enthalpy_over_the_free_reactants_at_298_K_kJ_mol": {"ωB97M-V": 97.6, "PW6B95-D3(BJ)": 82.3, "PBE0-D3(BJ)": 67.6, "r²SCAN-D4": 67.1, "CCSD(T)": 103.9, "range": "36.8 kJ/mol, 44% of their mean size", "signs": "agree"}, "of_which_zero_point_kJ_mol": 1.6, "entropy_at_298_K_J_mol_K": -167.2, "parting": ["Al–H 1.71 Å, order 0.54", "H–Si 1.83 Å, order 0.35"], "forming": ["Al–Si 2.64 Å, order 0.42", "H–H 1.11 Å, order 0.31"], "other_bonds_between_the_two": ["Al–H 1.70 Å, order 0.29"], "charge_on_the_first_reactants_atoms_e": 0.06, "structure_Å": "Al 0.00 0.00 0.00; C 1.81 -0.43 0.55; H 1.92 -1.51 0.75; H 2.08 0.10 1.47; H 2.55 -0.16 -0.22; C -1.06 1.62 -0.19; H -0.94 2.27 0.69; H -0.76 2.20 -1.08; H -2.13 1.38 -0.29; H -0.64 -1.25 -0.99; Cl -0.84 0.04 3.31; Si -1.40 -1.28 1.84; H -1.00 -1.37 0.06; Cl -0.81 -3.14 2.45; Cl -3.44 -1.25 1.75"}]}], "rates": {"°C": [100, 200, 300, 400], "log10_rate_constant_cm3_per_molecule_and_s": {"ωB97M-V": [-28.5, -25.6, -23.7, -22.4], "PW6B95-D3(BJ)": [-26.3, -23.9, -22.3, -21.2], "PBE0-D3(BJ)": [-24.3, -22.3, -21.0, -20.0], "r²SCAN-D4": [-24.2, -22.3, -20.9, -20.0], "CCSD(T)": [-29.3, -26.3, -24.3, -22.8], "range": [5.1, 4.0, 3.4, 2.8]}, "ωB97M-V_log10_chance_per_collision": [-19.0, -16.2, -14.4, -13.0], "ωB97M-V_limited_at_300_°C_by": "a saddle", "ωB97M-V_tunnelling_factor_at_the_highest_saddle": [2.7, 1.8, 1.5, 1.3]}, "run_times": ["search over shapes, conformers and spins, with the learned potential OrbMol-v2, 4 runs (2 to 13 atoms): 12 to 21 s each on 4 vCPUs (AMD EPYC, Intel Xeon).", "ωB97X-D3(BJ) relaxations and vibrations, and single points in four functionals, in PySCF, 2 runs (2 to 10 atoms): 8 to 106 s each on 4 vCPUs (AMD EPYC).", "ωB97X-D3(BJ) relaxations and vibrations, and single points in four functionals, in PySCF, 2 runs (5 to 13 atoms): 83 to 745 s each on 8 vCPUs (AMD EPYC, Intel Xeon).", "search for a reaction's path, with the learned potential OrbMol-v2, 2 runs (15 atoms): 329 to 433 s each on 16 vCPUs (AMD EPYC).", "ωB97X-D3(BJ) saddle search and vibrations, and single points in four functionals, in PySCF (15 atoms): 785 s on 8 vCPUs (AMD EPYC).", "CCSD(T) in a triple-zeta basis, and MP2 in that and a quadruple-zeta one, in PySCF, 2 runs (13 to 15 atoms): 1,254 to 2,387 s each on 16 vCPUs (AMD EPYC, Intel Xeon).", "CCSD(T) in a triple-zeta basis, and MP2 in that and a quadruple-zeta one, in PySCF, 3 runs (2 to 10 atoms): 4 to 158 s each on 4 vCPUs (AMD EPYC)."]}